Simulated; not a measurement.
{"formula": "Ba2SnP2", "space_group": "P2_1/c", "property": "effective masses", "method": {"name": "r²SCAN+rVV10 without spin–orbit coupling or phonons, as the bare bands' conductivity masses, averaged over each edge's carriers at 300 K", "program": "The DFT code and BoltzTraP2 26.3.1", "known_error": "In our tests against HSE06 with spin–orbit coupling, r²SCAN's mean masses were 8% off for the electrons of 12 semiconductors and 13% off for the holes of nine, which were mostly too light."}, "notes": ["A carrier's mass is the harmonic mean over directions.", "The distance to the next band is the least at one k-point, among the states within 0.1 eV of the edge.", "Coordinates of k are in the reciprocal axes of the conventional cell."], "caution": "The crystal's structure or ground state is in some doubt; see the notes after the results.", "structure": {"cell": {"a": 8.768, "b": 9.68, "c": 7.669, "beta": 104.73}, "sites": [["Ba", "4e", 0.0135, 0.1362, 0.2614], ["Ba", "4e", 0.4527, 0.6596, 0.0835], ["Sn", "4e", 0.3448, 0.051, 0.9869], ["P", "4e", 0.2184, 0.6136, 0.6569], ["P", "4e", 0.2434, 0.1098, 0.6611]], "relaxed_in": "r²SCAN+rVV10", "starting_structure": "a guess, made by putting other elements into another crystal's structure, and relaxing or resizing it with learned potentials"}, "values": {"electron_mass_mₑ": 0.68, "electron_masses_by_direction_mₑ": {"along b": 0.4, "along c": 0.59, "normal to the bc plane": 5.8}, "electron_density_of_states_mass_mₑ": 1.7, "effective_density_of_conduction_states_at_300_K_per_cm3": 5.4e+19, "conduction_bottom_at": "near k = (0.27, 0, −0.32)", "distance_to_the_next_conduction_band_eV": 0.07, "hole_mass_mₑ": 0.9, "hole_masses_by_direction_mₑ": {"along b": 0.8, "at 14° from the normal to the bc plane": 0.85, "at 14° from c": 1.1}, "hole_density_of_states_mass_mₑ": 1.2, "effective_density_of_valence_states_at_300_K_per_cm3": 3.5e+19, "valence_top_at": "near k = (0.38, 0, −0.23)", "distance_to_the_next_valence_band_eV": 0.08}, "ground_state": {"method": "r²SCAN+rVV10", "program": "dft", "energy_above_hull_meV_per_atom": 26, "magnetic_order": "none"}, "notes_on_the_results": {"notes": ["The remaining notes are on the crystal's structure and ground state.", "At its size, the gap in r²SCAN+rVV10 is typically 20 to 40% too narrow, by our tests, and can be under half the real one."]}, "run_times": {"this_property": ["r²SCAN+rVV10 single point with band energies, 7 runs (20 atoms, 36 k-points): from 10 s (bands at 2 k-points) to 61 s (bands at 259 k-points) on 16 vCPUs (AMD EPYC), summing to 4.4 min.", "BoltzTraP2, band interpolation and Boltzmann transport (20 atoms, 4 bands, 738 irreducible k-points): 17 s on 4 vCPUs (AMD EPYC).", "Together these used 72 vCPU-minutes."]}}